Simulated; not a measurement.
{"material": "amorphous Si₇₇Ta₂₃ oxynitride with 37% N", "family": "silicate, aluminate and oxynitride glasses", "design": {"Al": 0, "Mg": 0, "Sr": 0, "La": 0, "Y": 0, "Sc": 0, "Ta": 23, "Ti": 0, "nitrogen": 37}, "nominal_atomic_percent": {"Si": 27.65, "Ta": 8.26, "O": 40.38, "N": 23.71}, "method": "One small cell of this glass, which a learned potential quenched from the melt. r²SCAN in the DFT code relaxed the atoms without spin, in a cell whose volume the potential had set, and HSE06 was run on the result. A gap lies between a cell's highest filled and lowest empty levels at Γ, so tail and defect states count. The formation energy is from the elements' crystals and O₂ and N₂ molecules, with no correction. The quench is many orders of magnitude faster than any real melt's, and the glass has no hydrogen or pores, so a deposited film may be denser or lighter. This composition may crystallise, unmix or lose nitrogen when it is really melted.", "check_against_measurements": "None of these values has been checked against measurements.", "atoms_in_the_cell": {"N": 19, "O": 33, "Si": 22, "Ta": 7}, "shows_crystalline_order": false, "formation_energy_ev_per_atom": -2.126, "r2scan_gap_ev": 2.919, "hse06_gap_ev": 3.876, "relaxation": {"converged": true, "steps": 9, "energy_change_ev": -0.252, "largest_force_left_ev_per_angstrom": 0.033}, "structure_from_the_learned_potential": {"cubic_cell_side_angstrom": 10.353, "positions_angstrom": {"N": [[7.102, 8.507, 2.922], [2.082, 3.89, 10.281], [3.254, 6.733, 6.59], [6.32, 8.802, 9.937], [0.419, 5.654, 5.39], [10.262, 8.061, 6.975], [7.723, 9.073, 7.941], [6.017, 6.903, 7.36], [1.702, 10.276, 2.388], [1.813, 6.715, 9.234], [7.209, 4.503, 2.17], [5.443, 4.536, 6.911], [2.867, 6.84, 3.739], [3.636, 0.813, 4.429], [4.833, 10.11, 2.412], [5.313, 6.733, 2.11], [6.516, 6.137, 4.595], [10.153, 8.061, 3.155], [5.008, 8.534, 4.804]], "O": [[3.624, 8.419, 0.389], [8.744, 0.786, 5.685], [7.735, 6.503, 9.3], [10.287, 1.772, 0.82], [7.449, 2.747, 4.242], [6.979, 3.912, 9.538], [9.6, 4.431, 0.344], [4.074, 5.558, 9.051], [6.16, 1.057, 8.795], [2.983, 5.937, 1.154], [8.212, 5.064, 6.453], [8.352, 0.463, 9.924], [0.149, 5.161, 7.8], [2.359, 8.927, 5.282], [7.885, 8.267, 5.438], [8.524, 6.901, 1.33], [9.603, 3.312, 2.876], [4.168, 2.859, 8.764], [0.2, 0.753, 7.591], [0.798, 5.251, 2.414], [7.843, 1.745, 1.828], [6.324, 0.453, 4.791], [4.557, 4.695, 3.159], [0.973, 0.937, 5.13], [2.048, 2.725, 2.579], [0.975, 8.333, 0.756], [9.997, 3.053, 6.221], [1.854, 9.283, 8.831], [6.879, 2.299, 6.697], [9.322, 9.764, 1.684], [2.754, 0.526, 6.984], [3.789, 1.801, 0.778], [2.0, 1.456, 9.321]], "Si": [[8.612, 8.17, 2.329], [7.317, 1.574, 5.344], [2.702, 5.45, 9.979], [3.792, 6.027, 2.525], [4.993, 10.156, 4.131], [8.947, 0.92, 0.971], [3.04, 2.532, 9.884], [1.684, 0.391, 8.196], [6.612, 7.887, 4.447], [6.67, 5.582, 6.266], [9.801, 4.661, 6.412], [4.548, 5.936, 7.516], [2.417, 0.215, 5.423], [8.767, 8.685, 6.698], [2.156, 8.208, 10.012], [7.106, 10.166, 9.139], [0.576, 9.165, 2.059], [10.174, 1.443, 6.16], [8.022, 3.094, 2.774], [3.491, 7.72, 5.146], [6.863, 7.699, 8.632], [6.063, 5.418, 3.07]], "Ta": [[0.664, 3.477, 1.484], [5.341, 8.571, 1.326], [8.001, 5.25, 0.38], [1.181, 6.716, 7.288], [0.891, 6.471, 3.738], [3.091, 1.086, 2.472], [5.98, 2.973, 8.244]]}}, "structure_relaxed_by_dft": {"cubic_cell_side_angstrom": 10.353, "positions_angstrom": {"N": [[7.107, 8.514, 2.958], [2.087, 3.9, 10.321], [3.25, 6.712, 6.61], [6.297, 8.802, 9.942], [0.376, 5.719, 5.338], [10.283, 8.086, 6.991], [7.731, 9.079, 7.962], [6.015, 6.883, 7.378], [1.734, 10.242, 2.385], [1.834, 6.73, 9.217], [7.186, 4.5, 2.141], [5.443, 4.518, 6.918], [2.88, 6.841, 3.75], [3.664, 0.766, 4.422], [4.876, 10.101, 2.399], [5.329, 6.756, 2.102], [6.513, 6.109, 4.603], [10.167, 8.037, 3.157], [5.028, 8.513, 4.82]], "O": [[3.589, 8.457, 0.363], [8.782, 0.829, 5.615], [7.756, 6.524, 9.293], [10.268, 1.765, 0.857], [7.416, 2.794, 4.25], [6.931, 3.921, 9.524], [9.533, 4.407, 0.311], [4.084, 5.548, 9.059], [6.137, 1.059, 8.788], [2.99, 5.977, 1.152], [8.223, 5.057, 6.472], [8.332, 0.457, 9.951], [0.221, 5.132, 7.744], [2.372, 8.899, 5.315], [7.909, 8.202, 5.465], [8.5, 6.884, 1.358], [9.581, 3.341, 2.875], [4.167, 2.878, 8.783], [0.21, 0.81, 7.559], [0.8, 5.249, 2.376], [7.826, 1.726, 1.87], [6.352, 0.466, 4.796], [4.555, 4.701, 3.139], [1.01, 0.928, 5.108], [1.976, 2.676, 2.579], [0.945, 8.321, 0.747], [10.028, 3.08, 6.136], [1.818, 9.315, 8.833], [6.961, 2.307, 6.728], [9.316, 9.752, 1.698], [2.76, 0.521, 6.981], [3.77, 1.808, 0.803], [2.001, 1.482, 9.306]], "Si": [[8.604, 8.136, 2.369], [7.339, 1.6, 5.346], [2.708, 5.454, 9.989], [3.804, 6.042, 2.52], [5.037, 10.133, 4.128], [8.918, 0.911, 0.999], [3.044, 2.541, 9.908], [1.681, 0.426, 8.182], [6.624, 7.858, 4.456], [6.675, 5.563, 6.279], [9.816, 4.68, 6.357], [4.544, 5.923, 7.523], [2.441, 0.193, 5.423], [8.762, 8.632, 6.735], [2.119, 8.235, 9.999], [7.08, 10.173, 9.148], [0.559, 9.157, 2.063], [10.207, 1.47, 6.109], [7.997, 3.101, 2.772], [3.511, 7.702, 5.177], [6.855, 7.703, 8.643], [6.059, 5.428, 3.056]], "Ta": [[0.652, 3.45, 1.518], [5.291, 8.581, 1.306], [7.963, 5.251, 0.368], [1.187, 6.73, 7.309], [0.923, 6.466, 3.707], [3.104, 1.065, 2.476], [5.956, 2.987, 8.227]]}}, "run_times": ["a learned potential's quench at 7 K/ps in LAMMPS, 4 melts to a run, 4 runs (401 atoms): 5,272 to 5,319 s each on 4 vCPUs (AMD EPYC).", "a learned potential's quench of 6 small cells in LAMMPS (81 atoms): 233 s on 4 vCPUs (AMD EPYC).", "r²SCAN relaxation, 6 runs (75 to 83 atoms): 40 to 82 s each on 16 vCPUs (AMD EPYC, Intel Xeon).", "r²SCAN single point, 6 runs (75 to 83 atoms): 6 to 12 s each on 16 vCPUs (AMD EPYC, Intel Xeon).", "HSE06 single point, 6 runs (75 to 83 atoms): 13 to 23 s each on 16 vCPUs (AMD EPYC)."]}